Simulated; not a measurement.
{"series": "The size of Mg on a site of Al in crystals with a gap, at the charge +1", "what_changes": "the host", "about": "These values are gathered from the members' own records, and the series may have further members that aren't given here. A pair of members is compared in the methods that have both. The methods disagree on it if two put it in opposite orders, each by more than any stated margin, and it's otherwise too close to tell if one is within that margin. Signs are counted likewise. A percentage is null where the mean size is within the margin. Agreement between methods doesn't show that they're right.", "quantities": [{"quantity": "the relaxation volume with the Fermi level tied to the conduction band's edge, in Å³", "methods_and_checks": ["Plane-wave PAW DFT, from supercells' stresses, with each method on its own lattice. Against measurements, and as a share of their mean size, HSE06 missed the volumes of 12 dopants in Si, Ge, GaAs and diamond by 20% on average, the pressure shifts of 16 levels in Si, Ge, GaAs and InP by 19%, and the traceless dipoles of 6 defects in Si and diamond by 26%, with every clear sign right. Most of those levels' shifts are largely the band's own. No other host was checked, and so no oxide or nitride."], "members": [{"member": "rhombohedral LaAlO3", "HSE06": 7.3, "DD-r²SCAN": 7.2, "HSEsol": 6.3}, {"member": "α-Al2O3", "HSE06": 15.3, "DD-r²SCAN": 15.4, "HSEsol": 14.7}, {"member": "θ-Al2O3", "HSE06": 14.7, "DD-r²SCAN": 14.8, "HSEsol": 14.1}], "agreement": {"margin": 0.7, "all methods": {"on_each_member's_sign": {"agree": 3, "disagree": 0}, "on_each_pair's_order": {"agree": 2, "disagree": 0, "too_close_to_tell": 1}}, "DD-r²SCAN against HSE06": {"on_each_member's_sign": {"agree": 3, "disagree": 0}, "on_each_pair's_order": {"agree": 2, "disagree": 0, "too_close_to_tell": 1}, "mean_difference": 0.0333, "mean_absolute_difference_as_percent_of_the_mean_size": 0.8, "mean_absolute_difference_in_changes_between_members_as_percent_of_their_mean_size": 2.5}, "HSEsol against HSE06": {"on_each_member's_sign": {"agree": 3, "disagree": 0}, "on_each_pair's_order": {"agree": 2, "disagree": 0, "too_close_to_tell": 1}, "mean_difference": -0.733, "mean_absolute_difference_as_percent_of_the_mean_size": 5.9, "mean_absolute_difference_in_changes_between_members_as_percent_of_their_mean_size": 5.0}}}]}